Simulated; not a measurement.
{"series": "Ru clusters on bare TiC(100)", "what_changes": "the number of atoms", "about": "These values are gathered from the members' own records, and the series may have further members that aren't given here. A pair of members is compared in the methods that have both. The methods disagree on it if two put it in opposite orders, each by more than any stated margin, and it's otherwise too close to tell if one is within that margin. Signs are counted likewise. A percentage is null where the mean size is within the margin. Agreement between methods doesn't show that they're right.", "quantities": [{"quantity": "heaped less flat, for the whole cluster (positive if flat is lower), in eV", "methods_and_checks": ["Slab DFT in our DFT code, on the lowest flat and heaped clusters that a search with learned potentials and DFT found. Each semilocal method relaxed those, and any hybrid's or VASP's values are single points. A positive binding is a gain. One that breaks or much stretches a bond of the slab counts as reacted, and is used only where no other was found, or where most clusters react. A cluster is heaped if an atom sits on top of others, or stands over 1.2 Å above one and clearly further from the slab, so an upright one counts. Any other is called flat, and can be tilted, puckered or even three-dimensional. Either may be a saddle. This method missed our own marks against measurements. In r²SCAN+rVV10, dimers' binding on metals had a median error of 47% (0.09 eV; always guessing the measured median gives 34%), too strong in 6 of 14, with the right sign in 10 of 11 changes over 0.1 eV. Lone atoms' binding, nearly all on metals, had a median error of 26% (0.53 eV; always guessing the measured median gives 15%), too strong in 21 of 26, with the right sign in 48 of 62 changes over 0.1 eV. Whether the flat cluster of six is the lower gave the observed wetting in 50 of 59 pairs, and wrongly said 'wets' in 9 and 'does not wet' in 0, while guessing that metals alone are wetted gets 50. No nitride, silica or passivated face was among these. The search can miss a form's lowest cluster, and the slab, its mesh or a sheet's cell can be too small. A search of twice the effort from another seed, on 25 random pairs whose surface mostly stays intact, ended over 0.1 eV lower for 8 of 129 structures and as much higher for 1 (by at most 1.2 eV, or 11% of that one's binding against free atoms). It found 6 forms that the first hadn't, and missed 3. With a denser mesh (and a metal one layer thicker) or a wider sheet, the binding per atom of 12 clusters of four against free atoms moved by at most 0.09 eV (2%). Heaped less flat moved by at most 0.11 eV (10% of its mean size), but for one case whose new search missed the lowest heap, by 2.0 eV."], "members": [{"member": "2 atoms", "r²SCAN+rVV10": 3.02, "PBEsol": 3.6}, {"member": "3 atoms", "note": "A reacted structure lies 0.5 eV lower in r²SCAN+rVV10. Its own record lists doubts.", "r²SCAN+rVV10": 1.92, "PBEsol": 1.97}, {"member": "5 atoms", "note": "Its own record lists doubts.", "r²SCAN+rVV10": 0.5, "PBEsol": 0.64}, {"member": "6 atoms", "note": "Its own record lists doubts.", "r²SCAN+rVV10": 1.8, "RPBE": 1.81, "PBEsol": 2.21}], "agreement": {"margin": 0.05, "all methods": {"on_each_member's_sign": {"agree": 4, "disagree": 0}, "on_each_pair's_order": {"agree": 5, "disagree": 1}}, "PBEsol against r²SCAN+rVV10": {"on_each_member's_sign": {"agree": 4, "disagree": 0}, "on_each_pair's_order": {"agree": 5, "disagree": 1}, "mean_difference": 0.295, "mean_absolute_difference_as_percent_of_the_mean_size": 16.3, "mean_absolute_difference_in_changes_between_members_as_percent_of_their_mean_size": 24.2}}}, {"quantity": "binding of the last atom, against a lone adatom, in eV", "methods_and_checks": ["Slab DFT in our DFT code, on the lowest flat and heaped clusters that a search with learned potentials and DFT found. Each semilocal method relaxed those, and any hybrid's or VASP's values are single points. A positive binding is a gain. One that breaks or much stretches a bond of the slab counts as reacted, and is used only where no other was found, or where most clusters react. A cluster is heaped if an atom sits on top of others, or stands over 1.2 Å above one and clearly further from the slab, so an upright one counts. Any other is called flat, and can be tilted, puckered or even three-dimensional. Either may be a saddle. This method missed our own marks against measurements. In r²SCAN+rVV10, dimers' binding on metals had a median error of 47% (0.09 eV; always guessing the measured median gives 34%), too strong in 6 of 14, with the right sign in 10 of 11 changes over 0.1 eV. Lone atoms' binding, nearly all on metals, had a median error of 26% (0.53 eV; always guessing the measured median gives 15%), too strong in 21 of 26, with the right sign in 48 of 62 changes over 0.1 eV. Whether the flat cluster of six is the lower gave the observed wetting in 50 of 59 pairs, and wrongly said 'wets' in 9 and 'does not wet' in 0, while guessing that metals alone are wetted gets 50. No nitride, silica or passivated face was among these. The search can miss a form's lowest cluster, and the slab, its mesh or a sheet's cell can be too small. A search of twice the effort from another seed, on 25 random pairs whose surface mostly stays intact, ended over 0.1 eV lower for 8 of 129 structures and as much higher for 1 (by at most 1.2 eV, or 11% of that one's binding against free atoms). It found 6 forms that the first hadn't, and missed 3. With a denser mesh (and a metal one layer thicker) or a wider sheet, the binding per atom of 12 clusters of four against free atoms moved by at most 0.09 eV (2%). Heaped less flat moved by at most 0.11 eV (10% of its mean size), but for one case whose new search missed the lowest heap, by 2.0 eV."], "members": [{"member": "2 atoms", "r²SCAN+rVV10": 0.78, "PBEsol": 1.16}, {"member": "3 atoms", "note": "A reacted structure lies 0.5 eV lower in r²SCAN+rVV10. Its own record lists doubts.", "r²SCAN+rVV10": 0.64, "PBEsol": 0.49}, {"member": "4 atoms", "note": "Its own record lists doubts.", "r²SCAN+rVV10": 2.42, "RPBE": 2.33, "PBEsol": 2.61}, {"member": "5 atoms", "note": "Its own record lists doubts.", "r²SCAN+rVV10": 0.66, "RPBE": 0.79, "PBEsol": 0.94}, {"member": "6 atoms", "note": "Its own record lists doubts.", "r²SCAN+rVV10": 2.04, "RPBE": 2.11, "PBEsol": 2.38}], "agreement": {"margin": 0.05, "all methods": {"on_each_member's_sign": {"agree": 5, "disagree": 0}, "on_each_pair's_order": {"agree": 9, "disagree": 0, "too_close_to_tell": 1}}, "PBEsol against r²SCAN+rVV10": {"on_each_member's_sign": {"agree": 5, "disagree": 0}, "on_each_pair's_order": {"agree": 9, "disagree": 0, "too_close_to_tell": 1}, "mean_difference": 0.208, "mean_absolute_difference_as_percent_of_the_mean_size": 20.5, "mean_absolute_difference_in_changes_between_members_as_percent_of_their_mean_size": 24.5}, "RPBE against r²SCAN+rVV10": {"on_each_member's_sign": {"agree": 3, "disagree": 0}, "on_each_pair's_order": {"agree": 3, "disagree": 0}, "mean_difference": 0.0367, "mean_absolute_difference_as_percent_of_the_mean_size": 5.7, "mean_absolute_difference_in_changes_between_members_as_percent_of_their_mean_size": 12.5}}}, {"quantity": "energy per atom over the bulk metal, in eV", "methods_and_checks": ["Slab DFT in our DFT code, on the lowest flat and heaped clusters that a search with learned potentials and DFT found. Each semilocal method relaxed those, and any hybrid's or VASP's values are single points. A positive binding is a gain. One that breaks or much stretches a bond of the slab counts as reacted, and is used only where no other was found, or where most clusters react. A cluster is heaped if an atom sits on top of others, or stands over 1.2 Å above one and clearly further from the slab, so an upright one counts. Any other is called flat, and can be tilted, puckered or even three-dimensional. Either may be a saddle. This method missed our own marks against measurements. In r²SCAN+rVV10, dimers' binding on metals had a median error of 47% (0.09 eV; always guessing the measured median gives 34%), too strong in 6 of 14, with the right sign in 10 of 11 changes over 0.1 eV. Lone atoms' binding, nearly all on metals, had a median error of 26% (0.53 eV; always guessing the measured median gives 15%), too strong in 21 of 26, with the right sign in 48 of 62 changes over 0.1 eV. Whether the flat cluster of six is the lower gave the observed wetting in 50 of 59 pairs, and wrongly said 'wets' in 9 and 'does not wet' in 0, while guessing that metals alone are wetted gets 50. No nitride, silica or passivated face was among these. The search can miss a form's lowest cluster, and the slab, its mesh or a sheet's cell can be too small. A search of twice the effort from another seed, on 25 random pairs whose surface mostly stays intact, ended over 0.1 eV lower for 8 of 129 structures and as much higher for 1 (by at most 1.2 eV, or 11% of that one's binding against free atoms). It found 6 forms that the first hadn't, and missed 3. With a denser mesh (and a metal one layer thicker) or a wider sheet, the binding per atom of 12 clusters of four against free atoms moved by at most 0.09 eV (2%). Heaped less flat moved by at most 0.11 eV (10% of its mean size), but for one case whose new search missed the lowest heap, by 2.0 eV."], "members": [{"member": "2 atoms", "r²SCAN+rVV10": 1.99, "PBEsol": 1.92}, {"member": "3 atoms", "note": "A reacted structure lies 0.5 eV lower in r²SCAN+rVV10. Its own record lists doubts.", "r²SCAN+rVV10": 1.9, "RPBE": 1.7, "PBEsol": 1.95}, {"member": "4 atoms", "note": "Its own record lists doubts.", "r²SCAN+rVV10": 1.42, "RPBE": 1.25, "PBEsol": 1.44}, {"member": "5 atoms", "note": "Its own record lists doubts.", "r²SCAN+rVV10": 1.47, "RPBE": 1.29, "PBEsol": 1.46}, {"member": "6 atoms", "note": "Its own record lists doubts.", "r²SCAN+rVV10": 1.28, "RPBE": 1.09, "PBEsol": 1.24}], "agreement": {"margin": 0.04, "all methods": {"on_each_member's_sign": {"agree": 5, "disagree": 0}, "on_each_pair's_order": {"agree": 8, "disagree": 0, "too_close_to_tell": 2}}, "PBEsol against r²SCAN+rVV10": {"on_each_member's_sign": {"agree": 5, "disagree": 0}, "on_each_pair's_order": {"agree": 8, "disagree": 0, "too_close_to_tell": 2}, "mean_difference": -0.01, "mean_absolute_difference_as_percent_of_the_mean_size": 2.4, "mean_absolute_difference_in_changes_between_members_as_percent_of_their_mean_size": 15.8}, "RPBE against r²SCAN+rVV10": {"on_each_member's_sign": {"agree": 4, "disagree": 0}, "on_each_pair's_order": {"agree": 5, "disagree": 0, "too_close_to_tell": 1}, "mean_difference": -0.185, "mean_absolute_difference_as_percent_of_the_mean_size": 12.2, "mean_absolute_difference_in_changes_between_members_as_percent_of_their_mean_size": 5.2}}}]}